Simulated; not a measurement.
{"series": "Pairs of Si on a site of C with a defect on a site of C in diamond, at the charge +1", "what_changes": "the partner", "about": "These values are gathered from the members' own records, and the series may have further members that aren't given here. A pair of members is compared in the methods that have both. The methods disagree on it if two put it in opposite orders, each by more than any stated margin, and it's otherwise too close to tell if one is within that margin. Signs are counted likewise. A percentage is null where the mean size is within the margin. Agreement between methods doesn't show that they're right.", "quantities": [{"quantity": "the relaxation volume with the Fermi level tied to the conduction band's edge, in Å³", "methods_and_checks": ["Plane-wave PAW DFT, from supercells' stresses, with each method on its own lattice. Against measurements, and as a share of their mean size, HSE06 missed the volumes of 12 dopants in Si, Ge, GaAs and diamond by 20% on average, the pressure shifts of 16 levels in Si, Ge, GaAs and InP by 19%, and the traceless dipoles of 6 defects in Si and diamond by 26%, with every clear sign right. Most of those levels' shifts are largely the band's own. No other host was checked, and so no oxide or nitride."], "members": [{"member": "Al on a site of C", "HSE06": 15.9, "DD-r²SCAN": 16.0, "r²SCAN": 16.4}, {"member": "B on a site of C", "HSE06": 10.7, "DD-r²SCAN": 10.9, "r²SCAN": 11.1}, {"member": "Mg on a site of C", "HSE06": 16.5, "DD-r²SCAN": 16.7, "r²SCAN": 16.8}, {"member": "N on a site of C", "HSE06": 9.1, "DD-r²SCAN": 9.2, "r²SCAN": 9.4}], "agreement": {"margin": 0.7, "all methods": {"on_each_member's_sign": {"agree": 4, "disagree": 0}, "on_each_pair's_order": {"agree": 5, "disagree": 0, "too_close_to_tell": 1}}, "DD-r²SCAN against HSE06": {"on_each_member's_sign": {"agree": 4, "disagree": 0}, "on_each_pair's_order": {"agree": 5, "disagree": 0, "too_close_to_tell": 1}, "mean_difference": 0.15, "mean_absolute_difference_as_percent_of_the_mean_size": 1.1, "mean_absolute_difference_in_changes_between_members_as_percent_of_their_mean_size": 1.5}, "r²SCAN against HSE06": {"on_each_member's_sign": {"agree": 4, "disagree": 0}, "on_each_pair's_order": {"agree": 5, "disagree": 0, "too_close_to_tell": 1}, "mean_difference": 0.375, "mean_absolute_difference_as_percent_of_the_mean_size": 2.9, "mean_absolute_difference_in_changes_between_members_as_percent_of_their_mean_size": 2.6}}}]}